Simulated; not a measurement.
{"material": "I4₁/amd Mg₂NF(001) on Pbam PbZrO₃(001)", "family": "junctions of semiconductors and insulators", "design": {"substrate": "PbZrO3", "film": "Mg2NF", "fit": 1}, "method": "One abrupt interface between two stoichiometric slabs in vacuum, at 0 K, with the film strained to the substrate. Indices are on the axes of each space group's standard setting. Each crystal was relaxed beforehand in r²SCAN+rVV10 in VASP. The learned potential PET-MAD ranked its faces and endings, and with D3 chose the arrangement, and but for magnetic metals and some other magnets set the film's thinning and inner displacements and each slab's far face, which DFT holds as they are. r²SCAN+rVV10 in our DFT code (PAW, 480 eV, dipole correction) relaxed up to 6 Å on each side of the interface, and the same atoms of each slab alone, for up to three pairs of endings. The values are those of the pair with the highest work of separation less the cost of its two cuts, which is the potential's less what the bare slabs gain in DFT. Band edges are those of the unstrained bulk crystals in HSE06, plus any spin–orbit shift from r²SCAN in VASP, lined up by the atoms' potentials in each slab's middle, and followed to the interface along any field there.", "check_against_measurements": {"summary": "The valence offsets were compared with published measurements on 103 pairs, whatever face was measured, and the conduction offsets on 40, many of them derived from measured gaps. They were 0.91 and 0.93 eV off (root mean square). Half of the valence offsets were within 0.38 eV, but 19 missed by over 1 eV, and the worst by 3.9 eV. Sorted afterwards, those with a face that is said to be made neutral by a partly filled plane, or with a warning of a field, did no better than predicting no change, and those with a gap of over 6 eV were about 1.2 eV off. The work and the dipole are unchecked. About a fifth of the library was added after this comparison: most of its magnets, ordered alloys and semimetals, every crystal of over 24 atoms, and those with Pr, Nd or a noble gas.", "properties": {"valence offset": {"bar": "missed, with a mean error in a change of 0.92 eV, against a bar of 0.35 and 1.76 for predicting no change", "least_change_taken_as_resolved": "0.95 eV"}, "conduction offset": {"bar": "missed, with a mean error in a change of 0.70 eV, against a bar of 0.35 and 1.42 for predicting no change", "least_change_taken_as_resolved": "0.95 eV"}}}, "known_limit": "Our DFT code often warns that a k-mesh, which is shifted off Γ, lacks the crystal's symmetry. For 107 bulk crystals with that warning, the HSE06 gaps were within 0.1 eV of VASP's. Its effect on the slabs is untested.", "warnings": ["Only those faces of PbZrO₃ that have small cells were tried, so it may have one of lower energy.", "Nothing tests how far the two crystals would react in time, or whether this interface could be grown. Other faces, endings or oxygen contents can give very different values."], "substrate": {"formula": "PbZrO3", "space_group": "Pbam", "lattice_lengths_A": [5.88, 11.804, 8.193], "face": "(001)", "cells_in_the_ending": 1, "outer_planes_before_relaxing": "O₄, Zr₄O₄ at 0.5 Å, Pb₄O₄ at 2.4 Å", "on_the_relaxed_bare_face": "each element's outermost atom lies at a depth of 0.0 Å for O, 0.4 Å for Zr and 2.2 Å for Pb", "hse06_gap_eV": 3.53, "r2scan_rvv10_gap_without_spin_orbit_coupling_eV": 3.12, "spin_orbit_coupling_included": true, "bare_ionisation_energy_eV": 5.81, "bare_electron_affinity_eV": 2.28}, "film": {"formula": "Mg2NF", "space_group": "I4_1/amd", "lattice_lengths_A": [4.156, 4.156, 9.986], "face": "(001)", "cells_in_the_ending": 1, "outer_planes_before_relaxing": "Mg, NF at 0.4 Å, Mg at 0.7 Å, Mg at 2.5 Å", "on_the_relaxed_bare_face": "each element's outermost atom lies at a depth of 0.0 Å for Mg, 0.1 Å for F and 0.3 Å for N", "note": "The lattice lengths are the unstrained crystal's, and the bare levels the strained film's.", "hse06_gap_eV": 3.67, "r2scan_rvv10_gap_without_spin_orbit_coupling_eV": 2.93, "spin_orbit_coupling_included": false, "bare_ionisation_energy_eV": 4.96, "bare_electron_affinity_eV": 1.29}, "fit": "4 cells of Mg₂NF(001) on 1 of PbZrO₃(001), with [110] along [100], in 69.4 Å² and 248 atoms; the film is strained by +0.4% and +0.1% in the plane and −0.1% along its normal", "values": {"valence_offset_eV": 0.23, "conduction_offset_eV": 0.37, "work_of_separation_J_per_m2": 2.61, "shortest_distance_across_A": 1.97, "interface_dipole_eV": -0.63, "alignment": "staggered (type II), with the lower conduction edge in PbZrO₃ and the higher valence edge in Mg₂NF"}, "standard_errors": {"valence_offset_eV": 0.12, "conduction_offset_eV": 0.12, "interface_dipole_eV": 0.13, "shortest_distance_across_A": 0.01}, "definitions": {"valence_offset_eV": "The film's valence edge less the substrate's.", "conduction_offset_eV": "The film's conduction edge less the substrate's.", "work_of_separation_J_per_m2": "The energy to part the interface into two relaxed slabs, with the film still strained.", "shortest_distance_across_A": "The shortest distance between an atom of the substrate and one of the film.", "interface_dipole_eV": "How far joining raises the film's levels against the substrate's, from where a common vacuum level puts them.", "standard_errors": "Rough allowances for tied endings, a field in a slab, charge in r²SCAN's bands or a semimetal's gap on the k-mesh. They aren't statistical, and leave out the method's own error."}, "search": ["the learned potential PET-MAD, with D3's dispersion, relaxed 30 placings of 3 pairs of endings, and has a work of separation of 2.68 J/m² for this one", "PbZrO₃ ends, before relaxing and in one cell of its face, in O₄, Zr₄O₄ at 0.5 Å, Pb₄O₄ at 2.4 Å", "Mg₂NF ends, before relaxing and in one cell of its face, in Mg, NF at 0.4 Å, Mg at 0.7 Å, Mg at 2.5 Å"], "other_endings": ["in the same DFT with PbZrO₃ ending in Zr₄O₄, O₄ at 0.5 Å, Pb₄O₄ at 2.3 Å, which ranks 0.01 J/m² behind: valence offset +0.46 eV, conduction offset +0.60 eV, dipole −0.36 eV and work of separation 2.60 J/m², with a bare ionisation energy of 5.78 eV for PbZrO₃ and Mg–O nearest across (its joined cell's furthest atom, of O, moved 0.39 Å)", "in the same DFT with PbZrO₃ ending in Pb₄O₄, Zr₄O₄ at 1.9 Å, O₄ at 2.3 Å, which ranks 1.26 J/m² behind: valence offset +0.53 eV, conduction offset +0.67 eV, dipole +0.12 eV and work of separation 1.35 J/m², with a bare ionisation energy of 5.37 eV for PbZrO₃ and Mg–O nearest across (its joined cell's furthest atom, of O, moved 0.76 Å)", "another pair of endings ties with the first, in this ranking or in the potential's alone, so its values could have come first"], "bonding": "shortest distance across 1.97 Å (Mg–O, the film's atom first); contacts within 1.17 times their covalent radii and 0.7 Å of both atoms' shortest: Mg–O 8.6 per nm² at 1.97–2.16 Å, N–Zr 5.8 per nm² at 2.21 Å", "structure": {"cell_A": [[5.88, 0.0, 0.0], [0.0, 11.804, 0.0], [0.0, 0.0, 56.0]], "symbols": "Pb Pb Pb Pb O O O O O O O O Zr Zr Zr Zr O O O O Pb Pb Pb Pb O O O O O O O O Zr Zr Zr Zr O O O O Pb Pb Pb Pb O O O O O O O O Zr Zr Zr Zr O O O O Pb Pb Pb Pb O O O O O O O O Zr Zr Zr Zr O O O O Pb Pb Pb Pb O O O O O O O O Zr Zr Zr Zr O O O O Pb Pb Pb Pb O O O O O O O O Zr Zr Zr Zr O O O O Mg N F Mg Mg N F Mg Mg N F Mg Mg N F Mg Mg N F Mg Mg N F Mg Mg N F Mg Mg N F Mg Mg N F Mg Mg N F Mg Mg N F Mg Mg N F Mg Mg N F Mg Mg N F Mg Mg N F Mg Mg N F Mg Mg N F Mg Mg N F Mg Mg N F Mg Mg N F Mg Mg N F Mg Mg N F Mg Mg N F Mg Mg N F Mg Mg N F Mg Mg N F Mg Mg N F Mg Mg N F Mg Mg N F Mg Mg N F Mg Mg N F Mg Mg N F Mg", "substrate_atoms": 120, "positions_from_the_learned_potential_A": [[0.82, 1.59, 6.66], [4.79, 10.03, 7.0], [3.76, 4.32, 6.66], [1.85, 7.67, 7.01], [1.24, 9.85, 6.97], [4.61, 2.26, 7.13], [4.18, 7.85, 6.97], [1.67, 3.64, 7.13], [0.28, 0.32, 8.56], [3.23, 5.58, 8.56], [0.26, 6.09, 8.8], [3.19, 11.62, 8.79], [4.49, 7.27, 8.93], [1.43, 4.41, 9.07], [4.36, 1.49, 9.07], [1.54, 10.44, 8.93], [5.47, 9.19, 9.07], [0.03, 3.01, 9.57], [2.97, 2.89, 9.57], [2.53, 8.52, 9.07], [1.24, 1.54, 11.05], [4.63, 10.25, 11.07], [4.18, 4.36, 11.05], [1.69, 7.46, 11.06], [1.18, 10.56, 11.0], [4.71, 1.02, 11.08], [4.12, 7.15, 11.0], [1.77, 4.88, 11.08], [0.18, 2.82, 12.84], [5.7, 8.99, 12.84], [2.76, 8.72, 12.84], [3.12, 3.09, 12.84], [1.42, 4.43, 13.1], [4.46, 7.37, 13.1], [1.52, 10.34, 13.1], [4.36, 1.47, 13.1], [0.0, 5.9, 13.28], [2.94, 0.0, 13.28], [0.0, 0.0, 13.49], [2.94, 5.9, 13.49], [1.19, 1.45, 15.15], [4.69, 10.35, 15.15], [4.13, 4.45, 15.15], [1.75, 7.35, 15.15], [1.32, 9.95, 15.15], [4.56, 1.86, 15.15], [4.26, 7.76, 15.15], [1.62, 4.04, 15.15], [0.0, 0.0, 16.81], [2.94, 5.9, 16.81], [0.0, 5.9, 17.01], [2.94, 0.0, 17.01], [4.46, 7.37, 17.19], [1.42, 4.43, 17.19], [4.36, 1.47, 17.19], [1.52, 10.34, 17.19], [5.7, 8.99, 17.46], [0.18, 2.82, 17.46], [3.12, 3.09, 17.46], [2.76, 8.72, 17.46], [1.23, 1.52, 19.25], [4.65, 10.28, 19.25], [4.17, 4.38, 19.25], [1.71, 7.42, 19.25], [1.18, 10.69, 19.25], [4.7, 1.11, 19.25], [4.12, 7.01, 19.25], [1.76, 4.79, 19.25], [0.18, 2.82, 21.03], [5.7, 8.99, 21.03], [2.76, 8.72, 21.03], [3.12, 3.09, 21.03], [1.42, 4.43, 21.3], [4.46, 7.37, 21.3], [1.52, 10.34, 21.3], [4.36, 1.47, 21.3], [0.0, 5.9, 21.48], [2.94, 0.0, 21.48], [0.0, 0.0, 21.68], [2.94, 5.9, 21.68], [1.19, 1.45, 23.34], [4.69, 10.35, 23.34], [4.13, 4.45, 23.34], [1.75, 7.35, 23.34], [1.32, 9.95, 23.34], [4.56, 1.86, 23.34], [4.26, 7.76, 23.34], [1.62, 4.04, 23.34], [0.0, 0.0, 25.0], [2.94, 5.9, 25.0], [5.88, 5.9, 25.29], [2.94, 0.0, 25.21], [4.45, 7.39, 25.39], [1.43, 4.42, 25.39], [4.35, 1.47, 25.39], [1.52, 10.33, 25.39], [5.68, 9.0, 25.67], [0.2, 2.8, 25.67], [3.15, 3.12, 25.65], [2.73, 8.69, 25.65], [1.18, 1.52, 27.53], [4.7, 10.29, 27.54], [4.16, 4.45, 27.49], [1.71, 7.38, 27.5], [1.2, 10.66, 27.43], [4.68, 1.14, 27.43], [4.1, 7.04, 27.44], [1.78, 4.76, 27.44], [0.09, 2.89, 29.34], [5.8, 8.91, 29.34], [2.86, 8.79, 29.51], [3.01, 3.0, 29.51], [1.45, 4.45, 29.5], [4.43, 7.35, 29.5], [1.49, 10.37, 29.49], [4.39, 1.44, 29.5], [0.01, 5.9, 29.63], [2.95, 11.8, 29.7], [0.01, 0.0, 29.67], [2.95, 5.89, 29.75], [4.41, 1.47, 49.34], [0.0, 11.8, 49.02], [0.0, 2.95, 49.27], [1.47, 1.47, 48.76], [0.0, 11.8, 46.92], [1.47, 1.47, 46.55], [4.41, 1.47, 46.49], [2.94, 11.8, 46.16], [1.47, 1.47, 44.42], [0.0, 2.95, 44.05], [0.0, 11.8, 44.05], [4.41, 1.47, 43.68], [0.0, 2.95, 41.93], [4.41, 1.47, 41.56], [1.47, 1.47, 41.56], [2.94, 2.95, 41.19], [4.41, 1.47, 39.43], [0.0, 11.8, 39.06], [0.0, 2.95, 39.06], [1.47, 1.47, 38.7], [0.0, 11.8, 36.94], [1.47, 1.47, 36.57], [4.41, 1.47, 36.57], [2.94, 11.8, 36.2], [1.48, 1.47, 34.41], [0.01, 2.95, 34.13], [0.0, 11.8, 33.91], [4.4, 1.48, 33.81], [0.01, 2.94, 31.97], [4.43, 1.51, 31.7], [1.48, 1.47, 31.96], [2.95, 2.96, 31.56], [4.41, 7.37, 49.34], [0.0, 5.9, 49.02], [0.0, 8.85, 49.27], [1.47, 7.37, 48.76], [0.0, 5.9, 46.92], [1.47, 7.37, 46.55], [4.41, 7.37, 46.49], [2.94, 5.9, 46.16], [1.47, 7.38, 44.42], [0.0, 8.85, 44.05], [0.0, 5.9, 44.05], [4.41, 7.38, 43.68], [0.0, 8.85, 41.93], [4.41, 7.38, 41.56], [1.47, 7.38, 41.56], [2.94, 8.85, 41.19], [4.41, 7.38, 39.43], [0.0, 5.9, 39.06], [0.0, 8.85, 39.06], [1.47, 7.38, 38.7], [0.0, 5.9, 36.94], [1.47, 7.38, 36.57], [4.41, 7.38, 36.57], [2.94, 5.9, 36.2], [1.47, 7.37, 34.41], [0.0, 8.85, 34.13], [0.0, 5.9, 33.91], [4.4, 7.38, 33.81], [5.87, 8.86, 31.97], [4.43, 7.41, 31.7], [1.47, 7.37, 31.97], [2.92, 8.83, 31.55], [1.47, 4.42, 49.34], [2.94, 2.95, 49.02], [2.94, 5.9, 49.27], [4.41, 4.42, 48.76], [2.94, 2.95, 46.92], [4.41, 4.42, 46.55], [1.47, 4.42, 46.49], [0.0, 2.95, 46.16], [4.41, 4.42, 44.42], [2.94, 5.9, 44.05], [2.94, 2.95, 44.05], [1.47, 4.42, 43.68], [2.94, 5.9, 41.93], [1.47, 4.42, 41.56], [4.41, 4.42, 41.56], [0.0, 5.9, 41.19], [1.47, 4.42, 39.43], [2.94, 2.95, 39.06], [2.94, 5.9, 39.06], [4.41, 4.42, 38.7], [2.94, 2.95, 36.94], [4.41, 4.42, 36.57], [1.47, 4.42, 36.57], [0.0, 2.95, 36.2], [4.41, 4.43, 34.41], [2.94, 5.9, 34.12], [2.95, 2.95, 33.97], [1.49, 4.42, 33.81], [2.94, 5.9, 31.85], [1.46, 4.39, 31.7], [4.42, 4.43, 31.97], [0.0, 5.9, 31.64], [1.47, 10.33, 49.34], [2.94, 8.85, 49.02], [2.94, 11.8, 49.27], [4.41, 10.33, 48.76], [2.94, 8.85, 46.92], [4.41, 10.33, 46.55], [1.47, 10.33, 46.49], [0.0, 8.85, 46.16], [4.41, 10.33, 44.42], [2.94, 11.8, 44.05], [2.94, 8.85, 44.05], [1.47, 10.33, 43.68], [2.94, 11.8, 41.93], [1.47, 10.33, 41.56], [4.41, 10.33, 41.56], [0.0, 11.8, 41.19], [1.47, 10.33, 39.43], [2.94, 8.85, 39.06], [2.94, 11.8, 39.06], [4.41, 10.33, 38.7], [2.94, 8.85, 36.94], [4.41, 10.33, 36.57], [1.47, 10.33, 36.57], [0.0, 8.85, 36.2], [4.41, 10.33, 34.42], [2.94, 11.8, 34.12], [2.94, 8.85, 33.98], [1.49, 10.32, 33.81], [2.94, 11.8, 31.87], [1.46, 10.29, 31.7], [4.41, 10.33, 31.97], [0.0, 11.8, 31.64]], "relaxed_positions_A": [[0.82, 1.59, 6.66], [4.79, 10.03, 7.0], [3.76, 4.32, 6.66], [1.85, 7.67, 7.01], [1.24, 9.85, 6.97], [4.61, 2.26, 7.13], [4.18, 7.85, 6.97], [1.67, 3.64, 7.13], [0.28, 0.32, 8.56], [3.23, 5.58, 8.56], [0.26, 6.09, 8.8], [3.19, 11.62, 8.79], [4.49, 7.27, 8.93], [1.43, 4.41, 9.07], [4.36, 1.49, 9.07], [1.54, 10.44, 8.93], [5.47, 9.19, 9.07], [0.03, 3.01, 9.57], [2.97, 2.89, 9.57], [2.53, 8.52, 9.07], [1.24, 1.54, 11.05], [4.63, 10.25, 11.07], [4.18, 4.36, 11.05], [1.69, 7.46, 11.06], [1.18, 10.56, 11.0], [4.71, 1.02, 11.08], [4.12, 7.15, 11.0], [1.77, 4.88, 11.08], [0.18, 2.82, 12.84], [5.7, 8.99, 12.84], [2.76, 8.72, 12.84], [3.12, 3.09, 12.84], [1.42, 4.43, 13.1], [4.46, 7.37, 13.1], [1.52, 10.34, 13.1], [4.36, 1.47, 13.1], [0.0, 5.9, 13.28], [2.94, 0.0, 13.28], [0.0, 0.0, 13.49], [2.94, 5.9, 13.49], [1.19, 1.45, 15.15], [4.69, 10.35, 15.15], [4.13, 4.45, 15.15], [1.75, 7.35, 15.15], [1.32, 9.95, 15.15], [4.56, 1.86, 15.15], [4.26, 7.76, 15.15], [1.62, 4.04, 15.15], [0.0, 0.0, 16.81], [2.94, 5.9, 16.81], [0.0, 5.9, 17.01], [2.94, 0.0, 17.01], [4.46, 7.37, 17.19], [1.42, 4.43, 17.19], [4.36, 1.47, 17.19], [1.52, 10.34, 17.19], [5.7, 8.99, 17.46], [0.18, 2.82, 17.46], [3.12, 3.09, 17.46], [2.76, 8.72, 17.46], [1.23, 1.52, 19.25], [4.65, 10.28, 19.25], [4.17, 4.38, 19.25], [1.71, 7.42, 19.25], [1.18, 10.69, 19.25], [4.7, 1.11, 19.25], [4.12, 7.01, 19.25], [1.76, 4.79, 19.25], [0.18, 2.82, 21.03], [5.7, 8.99, 21.03], [2.76, 8.72, 21.03], [3.12, 3.09, 21.03], [1.42, 4.43, 21.3], [4.46, 7.37, 21.3], [1.52, 10.34, 21.3], [4.36, 1.47, 21.3], [0.0, 5.9, 21.48], [2.94, 0.0, 21.48], [0.0, 0.0, 21.68], [2.94, 5.9, 21.68], [1.19, 1.45, 23.34], [4.69, 10.35, 23.34], [4.13, 4.45, 23.34], [1.75, 7.35, 23.34], [1.32, 9.95, 23.34], [4.56, 1.86, 23.34], [4.26, 7.76, 23.34], [1.62, 4.04, 23.34], [0.0, 0.0, 25.0], [2.94, 5.9, 25.0], [5.88, 5.9, 25.31], [2.94, 0.0, 25.22], [4.45, 7.39, 25.38], [1.43, 4.41, 25.38], [4.36, 1.47, 25.38], [1.52, 10.33, 25.38], [5.68, 9.0, 25.66], [0.21, 2.8, 25.66], [3.16, 3.12, 25.65], [2.72, 8.69, 25.65], [1.19, 1.5, 27.54], [4.69, 10.3, 27.54], [4.18, 4.45, 27.48], [1.7, 7.35, 27.49], [1.19, 10.68, 27.43], [4.69, 1.12, 27.43], [4.09, 7.03, 27.43], [1.79, 4.77, 27.43], [0.09, 2.89, 29.35], [5.8, 8.92, 29.34], [2.87, 8.8, 29.51], [3.01, 3.0, 29.52], [1.45, 4.45, 29.49], [4.43, 7.35, 29.49], [1.49, 10.36, 29.49], [4.39, 1.44, 29.49], [0.0, 5.9, 29.63], [2.94, 11.8, 29.69], [0.0, -0.0, 29.67], [2.94, 5.9, 29.74], [4.41, 1.47, 49.39], [-0.0, 11.8, 49.07], [0.0, 2.95, 49.32], [1.47, 1.47, 48.81], [0.0, 11.8, 46.97], [1.47, 1.47, 46.6], [4.41, 1.47, 46.55], [2.94, 11.8, 46.21], [1.47, 1.47, 44.47], [0.0, 2.95, 44.1], [0.0, 11.8, 44.1], [4.41, 1.47, 43.74], [0.0, 2.95, 41.98], [4.41, 1.47, 41.61], [1.47, 1.47, 41.61], [2.94, 2.95, 41.24], [4.41, 1.47, 39.49], [0.0, 11.8, 39.12], [0.0, 2.95, 39.12], [1.47, 1.47, 38.75], [0.0, 11.8, 36.99], [1.47, 1.47, 36.62], [4.41, 1.47, 36.62], [2.94, 11.8, 36.26], [1.47, 1.47, 34.45], [0.0, 2.95, 34.16], [0.0, 11.8, 33.91], [4.4, 1.48, 33.81], [0.01, 2.94, 31.96], [4.42, 1.5, 31.7], [1.48, 1.47, 31.97], [2.96, 2.96, 31.56], [4.41, 7.38, 49.39], [-0.0, 5.9, 49.07], [0.0, 8.85, 49.32], [1.47, 7.38, 48.81], [0.0, 5.9, 46.97], [1.47, 7.38, 46.6], [4.41, 7.38, 46.55], [2.94, 5.9, 46.21], [1.47, 7.38, 44.47], [0.0, 8.85, 44.1], [0.0, 5.9, 44.1], [4.41, 7.38, 43.74], [0.0, 8.85, 41.98], [4.41, 7.38, 41.61], [1.47, 7.38, 41.61], [2.94, 8.85, 41.24], [4.41, 7.38, 39.49], [0.0, 5.9, 39.12], [0.0, 8.85, 39.12], [1.47, 7.38, 38.75], [0.0, 5.9, 36.99], [1.47, 7.38, 36.62], [4.41, 7.38, 36.62], [2.94, 5.9, 36.26], [1.47, 7.38, 34.45], [-0.0, 8.85, 34.16], [0.0, 5.9, 33.9], [4.4, 7.38, 33.81], [5.87, 8.86, 31.96], [4.43, 7.41, 31.7], [1.47, 7.37, 31.97], [2.93, 8.84, 31.56], [1.47, 4.43, 49.39], [2.94, 2.95, 49.07], [2.94, 5.9, 49.32], [4.41, 4.43, 48.81], [2.94, 2.95, 46.97], [4.41, 4.42, 46.6], [1.47, 4.42, 46.55], [0.0, 2.95, 46.21], [4.41, 4.43, 44.47], [2.94, 5.9, 44.1], [2.94, 2.95, 44.1], [1.47, 4.43, 43.74], [2.94, 5.9, 41.98], [1.47, 4.43, 41.61], [4.41, 4.43, 41.61], [0.0, 5.9, 41.24], [1.47, 4.43, 39.49], [2.94, 2.95, 39.12], [2.94, 5.9, 39.12], [4.41, 4.43, 38.75], [2.94, 2.95, 36.99], [4.41, 4.43, 36.62], [1.47, 4.43, 36.62], [0.0, 2.95, 36.26], [4.41, 4.43, 34.45], [2.94, 5.9, 34.15], [2.94, 2.95, 33.96], [1.49, 4.42, 33.81], [2.94, 5.9, 31.84], [1.46, 4.39, 31.7], [4.42, 4.43, 31.97], [0.0, 5.9, 31.64], [1.47, 10.33, 49.39], [2.94, 8.85, 49.07], [2.94, 11.8, 49.32], [4.41, 10.33, 48.81], [2.94, 8.85, 46.97], [4.41, 10.33, 46.6], [1.47, 10.33, 46.55], [0.0, 8.85, 46.21], [4.41, 10.33, 44.47], [2.94, 11.8, 44.1], [2.94, 8.85, 44.1], [1.47, 10.33, 43.74], [2.94, 11.8, 41.98], [1.47, 10.33, 41.61], [4.41, 10.33, 41.61], [0.0, 11.8, 41.24], [1.47, 10.33, 39.49], [2.94, 8.85, 39.12], [2.94, 11.8, 39.12], [4.41, 10.33, 38.75], [2.94, 8.85, 36.99], [4.41, 10.33, 36.62], [1.47, 10.33, 36.62], [0.0, 8.85, 36.26], [4.41, 10.33, 34.45], [2.94, 11.8, 34.15], [2.94, 8.85, 33.97], [1.49, 10.33, 33.81], [2.94, 11.8, 31.86], [1.46, 10.3, 31.7], [4.4, 10.33, 31.97], [0.0, 11.8, 31.63]], "largest_force_eV_per_A": 0.01}, "run_times": ["structure search with the learned potential PET-MAD and D3 (248 atoms): 784 s on 16 vCPUs (AMD EPYC).", "r²SCAN+rVV10 potentials and edges of a bulk crystal in our DFT code, 2 runs (8 to 40 atoms): 4 to 16 s each on 16 vCPUs (AMD EPYC, Intel Xeon).", "HSE06 band edges of a bulk crystal in our DFT code (40 atoms): 50 s on 60 vCPUs (AMD EPYC).", "HSE06 band edges of a bulk crystal in our DFT code (8 atoms): 4 s on 16 vCPUs (AMD EPYC).", "r²SCAN+rVV10 relaxation of a slab in our DFT code, 7 runs (120 to 248 atoms): 151 to 1,485 s each on 16 vCPUs (Intel Xeon).", "r²SCAN+rVV10 single point of a slab in our DFT code, 7 runs (120 to 248 atoms): 57 to 468 s each on 16 vCPUs (AMD EPYC, Intel Xeon)."]}